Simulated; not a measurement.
{"series": "Ordered monolayers: R = octadecyl; bare Ta(110); 3.72 molecules per nm²", "what_changes": "the head", "about": "These values are gathered from the members' own records, and the series may have further members that aren't given here. A pair of members is compared in the methods that have both. The methods disagree on it if two put it in opposite orders, each by more than any stated margin, and it's otherwise too close to tell if one is within that margin. Signs are counted likewise. A percentage is null where the mean size is within the margin. Agreement between methods doesn't show that they're right.", "quantities": [{"quantity": "the energy of the equation, per molecule, in eV", "methods_and_checks": ["Plane-wave PAW DFT in VASP 6.6.1, at 0 K with no vibrations. rev-vdW-DF2 relaxed the structures, and r²SCAN+rVV10, optB88-vdW and BEEF-vdW are single points on those. These calculations missed our marks against measured monolayers, as their changes of work function are off by 69 to 87%, mostly too negative, and their energies are unchecked. A second, harder search of 55 random layers found a packing over 0.1 eV lower for 3 of them, by up to 0.3 eV (16%). It moved their changes of work function, which depend strongly on the packing, by about 0.14 eV (12%) on average, and by up to 1.6 eV."], "members": [{"member": "R–COOH → RCOO* + ½ H₂", "note": "A carboxylate has bent over, and binds through its carbon too, with two single C–O bonds. Its dipole is unlike the upright form's.", "rev-vdW-DF2": -4.99, "r²SCAN+rVV10": -5.4, "optB88-vdW": -5.62, "BEEF-vdW": -4.14}, {"member": "R–C≡CH → RCC* + ½ H₂", "rev-vdW-DF2": -5.4, "r²SCAN+rVV10": -5.81, "optB88-vdW": -5.83, "BEEF-vdW": -4.82}, {"member": "R–NH₂ → RNH₂*", "rev-vdW-DF2": -2.53, "r²SCAN+rVV10": -2.65, "optB88-vdW": -3.15, "BEEF-vdW": -1.91}, {"member": "R–OH → RO* + ½ H₂", "rev-vdW-DF2": -3.68, "r²SCAN+rVV10": -3.89, "optB88-vdW": -4.31, "BEEF-vdW": -3.15}, {"member": "R–PO(OH)₂ → RPO₃* + H₂", "rev-vdW-DF2": -5.52, "r²SCAN+rVV10": -5.97, "optB88-vdW": -6.26, "BEEF-vdW": -4.83}, {"member": "R–PO(OH)₂ → RPO₃H* + ½ H₂", "rev-vdW-DF2": -4.58, "r²SCAN+rVV10": -4.91, "optB88-vdW": -5.29, "BEEF-vdW": -3.81}, {"member": "R–SH → RS* + ½ H₂", "rev-vdW-DF2": -4.3, "r²SCAN+rVV10": -4.63, "optB88-vdW": -4.8, "BEEF-vdW": -3.71}, {"member": "R–SO₃H → RSO₃* + ½ H₂", "rev-vdW-DF2": -3.95, "r²SCAN+rVV10": -4.21, "optB88-vdW": -4.7, "BEEF-vdW": -3.48}], "agreement": {"margin": 0.1, "all methods": {"on_each_member's_sign": {"agree": 8, "disagree": 0}, "on_each_pair's_order": {"agree": 25, "disagree": 0, "too_close_to_tell": 3}}, "r²SCAN+rVV10 against rev-vdW-DF2": {"on_each_member's_sign": {"agree": 8, "disagree": 0}, "on_each_pair's_order": {"agree": 28, "disagree": 0}, "mean_difference": -0.315, "mean_absolute_difference_as_percent_of_the_mean_size": 7.2, "mean_absolute_difference_in_changes_between_members_as_percent_of_their_mean_size": 11.4}, "optB88-vdW against rev-vdW-DF2": {"on_each_member's_sign": {"agree": 8, "disagree": 0}, "on_each_pair's_order": {"agree": 27, "disagree": 0, "too_close_to_tell": 1}, "mean_difference": -0.626, "mean_absolute_difference_as_percent_of_the_mean_size": 14.3, "mean_absolute_difference_in_changes_between_members_as_percent_of_their_mean_size": 11.3}, "BEEF-vdW against rev-vdW-DF2": {"on_each_member's_sign": {"agree": 8, "disagree": 0}, "on_each_pair's_order": {"agree": 26, "disagree": 0, "too_close_to_tell": 2}, "mean_difference": 0.638, "mean_absolute_difference_as_percent_of_the_mean_size": 14.6, "mean_absolute_difference_in_changes_between_members_as_percent_of_their_mean_size": 12.8}}}, {"quantity": "the change of work function, in eV", "methods_and_checks": ["Plane-wave PAW DFT in VASP 6.6.1, at 0 K with no vibrations. rev-vdW-DF2 relaxed the structures, and r²SCAN+rVV10, optB88-vdW and BEEF-vdW are single points on those. These calculations missed our marks against measured monolayers, as their changes of work function are off by 69 to 87%, mostly too negative, and their energies are unchecked. A second, harder search of 55 random layers found a packing over 0.1 eV lower for 3 of them, by up to 0.3 eV (16%). It moved their changes of work function, which depend strongly on the packing, by about 0.14 eV (12%) on average, and by up to 1.6 eV."], "members": [{"member": "R–COOH → RCOO* + ½ H₂", "note": "A carboxylate has bent over, and binds through its carbon too, with two single C–O bonds. Its dipole is unlike the upright form's.", "rev-vdW-DF2": -1.32, "r²SCAN+rVV10": -1.48, "optB88-vdW": -1.26, "BEEF-vdW": -1.23}, {"member": "R–C≡CH → RCC* + ½ H₂", "rev-vdW-DF2": -1.0, "r²SCAN+rVV10": -1.12, "optB88-vdW": -0.96, "BEEF-vdW": -0.91}, {"member": "R–NH₂ → RNH₂*", "rev-vdW-DF2": -2.57, "r²SCAN+rVV10": -2.74, "optB88-vdW": -2.57, "BEEF-vdW": -2.56}, {"member": "R–OH → RO* + ½ H₂", "rev-vdW-DF2": -2.12, "r²SCAN+rVV10": -2.27, "optB88-vdW": -2.11, "BEEF-vdW": -2.07}, {"member": "R–PO(OH)₂ → RPO₃* + H₂", "rev-vdW-DF2": -2.66, "r²SCAN+rVV10": -2.87, "optB88-vdW": -2.62, "BEEF-vdW": -2.58}, {"member": "R–PO(OH)₂ → RPO₃H* + ½ H₂", "rev-vdW-DF2": -2.33, "r²SCAN+rVV10": -2.54, "optB88-vdW": -2.31, "BEEF-vdW": -2.29}, {"member": "R–SH → RS* + ½ H₂", "rev-vdW-DF2": -2.14, "r²SCAN+rVV10": -2.3, "optB88-vdW": -2.11, "BEEF-vdW": -2.08}, {"member": "R–SO₃H → RSO₃* + ½ H₂", "rev-vdW-DF2": -2.74, "r²SCAN+rVV10": -2.94, "optB88-vdW": -2.71, "BEEF-vdW": -2.65}], "agreement": {"margin": 0.3, "all methods": {"on_each_member's_sign": {"agree": 8, "disagree": 0}, "on_each_pair's_order": {"agree": 19, "disagree": 0, "too_close_to_tell": 9}}, "r²SCAN+rVV10 against rev-vdW-DF2": {"on_each_member's_sign": {"agree": 8, "disagree": 0}, "on_each_pair's_order": {"agree": 21, "disagree": 0, "too_close_to_tell": 7}, "mean_difference": -0.172, "mean_absolute_difference_as_percent_of_the_mean_size": 8.2, "mean_absolute_difference_in_changes_between_members_as_percent_of_their_mean_size": 5.2}, "optB88-vdW against rev-vdW-DF2": {"on_each_member's_sign": {"agree": 8, "disagree": 0}, "on_each_pair's_order": {"agree": 20, "disagree": 0, "too_close_to_tell": 8}, "mean_difference": 0.0288, "mean_absolute_difference_as_percent_of_the_mean_size": 1.4, "mean_absolute_difference_in_changes_between_members_as_percent_of_their_mean_size": 3.1}, "BEEF-vdW against rev-vdW-DF2": {"on_each_member's_sign": {"agree": 8, "disagree": 0}, "on_each_pair's_order": {"agree": 20, "disagree": 0, "too_close_to_tell": 8}, "mean_difference": 0.0638, "mean_absolute_difference_as_percent_of_the_mean_size": 3.0, "mean_absolute_difference_in_changes_between_members_as_percent_of_their_mean_size": 4.7}}}]}